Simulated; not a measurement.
{"formula": "RbReF8", "space_group": "P4/nmm", "property": "Bader charges", "method": {"name": "r²SCAN, with Bader's analysis of the density", "program": "our DFT code", "known_error": "In our tests on over 100 crystals, our DFT code's and VASP's mean charges of an element differed by 0.01 e in the median, and by about 0.3 e at most, in perchlorates, where our DFT code's match a calculation with all the electrons."}, "notes": ["A Bader charge is not an oxidation state: in a salt it's usually smaller, and in an alloy it also counts how the atoms share the space.", "Our own script averages the atoms' charges, and gives any maximum of the density on a bond between two like atoms of a non-metal or metalloid to those atoms.", "The values leave out spin–orbit coupling.", "The remaining notes are on the crystal's structure and ground state.", "The gap of a halide in r²SCAN is typically 25 to 35% too narrow, by our tests."], "values": {"mean_charges_e": {"Rb": 0.95, "Re": 3.54, "F": -0.56}, "mean_basin_volumes_Å3": {"Rb": 25.3, "Re": 7.5, "F": 13.6}}, "structure": {"origin_choice": 2, "cell": {"a": 7.526, "c": 5.023}, "sites": [["Rb", "2a", 0.75, 0.25, 0], ["Re", "2c", 0.25, 0.25, 0.391], ["F", "8i", 0.25, 0.0374, 0.5913], ["F", "8j", 0.1004, 0.1004, 0.183]], "relaxed_in": "r²SCAN", "starting_structure": "a guess, made by putting other elements into another crystal's structure, and relaxing or resizing it with learned potentials"}, "ground_state": {"method": "r²SCAN", "program": "our DFT code", "energy_above_hull_meV_per_atom": 0, "magnetic_order": "none"}, "run_times": {"this_property": ["Our DFT code, r²SCAN single point with Bader charges (20 atoms, 128 k-points): 38 s on 4 vCPUs (Intel Xeon)."]}}